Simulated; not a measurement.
{"property": "energy of a planar fault", "host": "GaN", "host_structure": "wurtzite", "fault": "inversion domain boundary of the type IDB* on (1 0 -1 0)", "condition": "10×10²⁰ free electrons per cm³", "series": ["The inversion domain boundary of the type IDB* on (1 0 -1 0) in wurtzite GaN, by free carriers"], "definition": "The energy is the excess over the perfect crystal, for each unit of the fault's area. The two elements change places across the boundary, and one side is shifted by c/2, so that as built no like atoms bond. The carriers have a uniform background of opposite charge in place of dopants, in the neutral crystal's lattice. The smearing weakens their binding, and a deep level can draw only on the carriers of this short cell.", "method": "r²SCAN, with plane waves and PAW, in a periodic cell of 88 atoms with no vacuum, and two boundaries in its 61 Å. Its structure was searched for in the unstrained neutral crystal. The learned potential PET-MAD relaxed 4 shaken starts, and 4 in cells doubled in the plane. r²SCAN relaxed the ideal structure, the potential's lowest and a shake of the best, with the atoms and the cell's third vector free. No atom was added or removed. The best was then shaken and relaxed again with the free carriers, so a quite different form that this favours would be missed. The plane waves faded out smoothly about a cutoff of 510 eV, with Gaussian smearing of 0.1 eV, and energies are taken to zero width. It was relaxed on 16×10×1 k-points, and its energy is on 32×20×2. The DFT code's search for lower electronic states ran on each final structure, and included magnetic ones. HSE06 repeated it as single points on r²SCAN's structures, at 480 eV. HSE06 took the coarser mesh, and its energies add r²SCAN's change from that to the finer one. There is no spin–orbit coupling, and no vibration or temperature. Neighbours are listed out to 2.37 Å, or to 1.22 times the nearest one's distance if that is more.", "known_errors": "Boundaries of this sort haven't been checked against measurements. Cells half as long again moved 14 faults' energies by 1.2 mJ/m² (0.5%) on average, and at most by 9 (2.5%). A search with about three times the starts changed none of 19 boundaries drawn at random. The effect of strain or of carriers hasn't been checked against measurements.", "doubts": ["Some of these results are doubtful; see the notes after them."], "fault_energy_mJ_per_m2": {"r2SCAN": 328, "HSE06": 314, "PBEsol": null, "LDA": null}, "agreement": "The methods agree on the sign. They span 14, or 4% of their mean size.", "at_the_fault_r2SCAN": {"energy_for_each_cell_of_the_plane_meV": 338.2, "area_of_that_cell_ang2": 16.51, "on_the_coarser_mesh_mJ_per_m2": 328, "expansion_along_the_normal_ang": 0.046, "nearest_inequivalent_atoms": [{"element": "Ga", "height_ang": -4.62, "neighbours_ang": "3 N at 1.946, 1 N at 1.954", "bader_charge_e": 1.65}, {"element": "N", "height_ang": -4.62, "neighbours_ang": "3 Ga at 1.945, 1 Ga at 1.954", "bader_charge_e": -1.68}, {"element": "Ga", "height_ang": -3.71, "neighbours_ang": "2 N at 1.944, 2 N at 1.952", "bader_charge_e": 1.65}, {"element": "N", "height_ang": -3.7, "neighbours_ang": "2 Ga at 1.945, 2 Ga at 1.952", "bader_charge_e": -1.68}, {"element": "N", "height_ang": -1.86, "neighbours_ang": "2 Ga at 1.928, 1 Ga at 1.944, 1 Ga at 1.954", "bader_charge_e": -1.68}, {"element": "Ga", "height_ang": -1.85, "neighbours_ang": "2 N at 1.925, 1 N at 1.944, 1 N at 1.954", "bader_charge_e": 1.67}, {"element": "Ga", "height_ang": -0.98, "neighbours_ang": "2 N at 1.928, 1 N at 1.948, 1 N at 1.981", "bader_charge_e": 1.65}, {"element": "N", "height_ang": -0.97, "neighbours_ang": "2 Ga at 1.925, 1 Ga at 1.948, 1 Ga at 1.981", "bader_charge_e": -1.69}]}, "perfect_crystal_r2SCAN": {"space_group": "P6_3mc (186)", "unstrained_cell_to_which_the_indices_refer": {"a_ang": 3.184, "b_ang": 3.184, "c_ang": 5.184, "alpha": 90.0, "beta": 90.0, "gamma": 120.0}, "bulk_modulus_at_fixed_shape_and_sites_GPa": 197, "unstrained_gap_eV": 2.37, "atoms": [{"element": "Ga", "neighbours_ang": "3 N at 1.946, 1 N at 1.953", "bader_charge_e": 1.65}, {"element": "N", "neighbours_ang": "3 Ga at 1.946, 1 Ga at 1.953", "bader_charge_e": -1.68}]}, "structure_r2SCAN": {"space_group": "Pnnm (58)", "cell_ang": [[3.184, 0.0, 0.0], [0.0, 5.184, 0.0], [0.0, 0.0, 60.75]], "atoms_ang": ["Ga 0.000 -0.037 0.874", "N 0.000 3.194 0.874", "Ga 1.592 2.555 1.793", "N 1.592 0.602 1.793", "Ga 1.592 -0.037 3.631", "N 1.592 3.194 3.631", "Ga 0.000 2.555 4.550", "N 0.000 0.602 4.550", "Ga 0.000 -0.037 6.388", "N 0.000 3.194 6.388", "Ga 1.592 2.555 7.306", "N 1.592 0.602 7.307", "Ga 1.592 -0.036 9.147", "N 1.592 3.194 9.145", "Ga 0.000 2.551 10.057", "N 0.000 0.601 10.065", "Ga 0.000 -0.037 11.912", "N 0.000 3.203 11.899", "Ga 1.592 2.573 12.786", "N 1.592 0.592 12.793", "N 1.592 2.635 14.734", "Ga 1.592 0.654 14.740", "N 0.000 0.024 15.628", "Ga 0.000 3.264 15.615", "N 0.000 2.626 17.462", "Ga 0.000 0.676 17.470", "N 1.592 0.033 18.381", "Ga 1.592 3.263 18.379", "N 1.592 2.625 20.219", "Ga 1.592 0.673 20.221", "N 0.000 0.033 21.139", "Ga 0.000 3.264 21.138", "N 0.000 2.625 22.977", "Ga 0.000 0.672 22.977", "N 1.592 0.033 23.896", "Ga 1.592 3.264 23.896", "N 1.592 2.625 25.734", "Ga 1.592 0.672 25.734", "N 0.000 0.033 26.653", "Ga 0.000 3.264 26.653", "N 0.000 2.625 28.491", "Ga 0.000 0.672 28.491", "N 1.592 0.033 29.410", "Ga 1.592 3.264 29.410", "N 1.592 2.625 31.248", "Ga 1.592 0.672 31.248", "N 0.000 0.033 32.167", "Ga 0.000 3.264 32.167", "N 0.000 2.625 34.006", "Ga 0.000 0.672 34.006", "N 1.592 0.033 34.925", "Ga 1.592 3.265 34.924", "N 1.592 2.625 36.763", "Ga 1.592 0.672 36.763", "N 0.000 0.033 37.682", "Ga 0.000 3.265 37.681", "N 0.000 2.625 39.520", "Ga 0.000 0.671 39.522", "N 1.592 0.034 40.440", "Ga 1.592 3.269 40.432", "N 1.592 2.616 42.274", "Ga 1.592 0.672 42.286", "N 0.000 0.043 43.168", "Ga 0.000 3.246 43.161", "Ga 0.000 -0.019 45.115", "N 0.000 3.184 45.109", "Ga 1.592 2.555 45.990", "N 1.592 0.611 46.003", "Ga 1.592 -0.041 47.845", "N 1.592 3.193 47.837", "Ga 0.000 2.556 48.754", "N 0.000 0.602 48.756", "Ga 0.000 -0.038 50.596", "N 0.000 3.194 50.594", "Ga 1.592 2.555 51.513", "N 1.592 0.602 51.514", "Ga 1.592 -0.037 53.352", "N 1.592 3.194 53.352", "Ga 0.000 2.555 54.271", "N 0.000 0.602 54.271", "Ga 0.000 -0.037 56.109", "N 0.000 3.194 56.109", "Ga 1.592 2.555 57.028", "N 1.592 0.602 57.028", "Ga 1.592 -0.037 58.866", "N 1.592 3.194 58.866", "Ga 0.000 2.555 59.785", "N 0.000 0.602 59.785"]}, "notes_on_the_results": {"doubts": ["In HSE06 the DFT code warned of excitonic_instability. That is a numerical caution on a cell with little or no gap, and not a finding.", "PBEsol gave no result, as its run crashed, or ran out of time or memory.", "LDA gave no result, as its run crashed, or ran out of time or memory."]}, "run_times": ["r²SCAN relaxation of the perfect crystal, in the DFT code (4 atoms): 12 s on 8 vCPUs (AMD EPYC).", "a search of a boundary's structures on the learned potential PET-MAD (88 atoms): 112 s on 16 vCPUs (AMD EPYC).", "r²SCAN relaxation of a fault, with single points of it and of the perfect crystal, in the DFT code, in which at least one calculation stopped for want of memory (88 atoms): 1,019 s on 16 vCPUs (AMD EPYC).", "r²SCAN relaxation of a fault under its strain or carriers, with single points of it and of the perfect crystal, in the DFT code, in which at least one calculation stopped for want of memory (88 atoms): 1,573 s on 32 vCPUs (AMD EPYC).", "HSE06 single points on r²SCAN's structures, in the DFT code (88 atoms): 3,616 s on 32 vCPUs (Intel Xeon).", "PBEsol search for the perfect crystal's volume, in the DFT code (4 atoms): 4 s on 8 vCPUs (AMD EPYC).", "PBEsol single points on r²SCAN's structures, in the DFT code (88 atoms): 1,099 s on 32 vCPUs (Intel Xeon).", "LDA search for the perfect crystal's volume, in the DFT code (4 atoms): 4 s on 8 vCPUs (AMD EPYC).", "LDA single points on r²SCAN's structures, in the DFT code (88 atoms): 696 s on 32 vCPUs (Intel Xeon)."]}